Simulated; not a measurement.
{"formula": "ZrO(SO4)", "space_group": "Pnma", "property": "infrared spectrum", "method": {"name": "r²SCAN, from the harmonic vibrations at Γ and the Born charges", "program": "dft", "known_error": "In our tests of r²SCAN on 200 measured infrared and Raman lines of 41 crystals, half of the frequencies were within 1.6% and nine in ten within 7%, soft ones worst, but no intensity was compared with a measurement."}, "notes": ["By symmetry, the optical modes are 11Ag + 7B1g + 11B2g + 7B3g, seen in Raman spectra alone; 13B1u + 9B2u + 13B3u, seen in infrared spectra alone; and 10Au, seen in neither.", "Only a few kinds of bond are examined in naming a mode's motion, so it may also stretch others.", "The lines are at their harmonic, transverse frequencies, and a negative one is imaginary. Stability away from Γ wasn't calculated. Intensities are areas, averaged over directions and for a mole of the formula as it's written. A relative one has the largest as 100, and is null where symmetry forbids the line. Brackets give the direction of the field that is absorbed. Only the main shares of the kinetic energy are given.", "The remaining notes are on the crystal's structure and ground state.", "The gap in r²SCAN is typically 20 to 30% too narrow, by our tests."], "caution": "Some of these results are doubtful; see the notes after them.", "structure": {"cell": {"a": 11.675, "b": 5.563, "c": 6.964}, "sites": [["Zr", "4c", 0.0607, 0.25, 0.1618], ["S", "4c", 0.3462, 0.25, 0.9733], ["O", "4a", 0, 0, 0], ["O", "4c", 0.2253, 0.25, 0.0348], ["O", "4c", 0.4182, 0.25, 0.1476], ["O", "8d", 0.1318, 0.532, 0.3618]], "relaxed_in": "r²SCAN", "starting_structure": "a guess, made by putting other elements into another crystal's structure, and relaxing or resizing it with learned potentials"}, "values": {"infrared_active_lines": 35, "strongest_line_cm-1": null, "as_calculated_for_the_unstable_structure": {"strongest_line_cm-1": 597, "its_intensity_km_per_mol": 1760, "total_intensity_km_per_mol": 9471, "highest_polar_longitudinal_frequency_cm-1": 1276, "lines": [{"frequency_cm-1": -55, "symmetry": "Au", "relative_intensity": null, "raman_active": false, "kinetic_energy": "O 97%", "motion": "turns SO₄ groups"}, {"frequency_cm-1": -40, "symmetry": "B2u (∥ b)", "relative_intensity": 0, "raman_active": false, "kinetic_energy": "O 95%"}, {"frequency_cm-1": 15, "symmetry": "B2g", "relative_intensity": null, "raman_active": true, "kinetic_energy": "O 93%", "motion": "turns SO₄ groups"}, {"frequency_cm-1": 23, "symmetry": "B1g", "relative_intensity": null, "raman_active": true, "kinetic_energy": "O 100%", "motion": "turns SO₄ groups"}, {"frequency_cm-1": 45, "symmetry": "Au", "relative_intensity": null, "raman_active": false, "kinetic_energy": "O 48%, Zr 39%"}, {"frequency_cm-1": 73, "symmetry": "B3g", "relative_intensity": null, "raman_active": true, "kinetic_energy": "O 95%", "motion": "turns SO₄ groups"}, {"frequency_cm-1": 80, "symmetry": "B3u (∥ a)", "relative_intensity": 0, "raman_active": false, "kinetic_energy": "Zr 46%, O 43%"}, {"frequency_cm-1": 81, "symmetry": "B1g", "relative_intensity": null, "raman_active": true, "kinetic_energy": "O 88%", "motion": "turns SO₄ groups"}, {"frequency_cm-1": 93, "symmetry": "B3g", "relative_intensity": null, "raman_active": true, "kinetic_energy": "O 90%", "motion": "turns SO₄ groups"}, {"frequency_cm-1": 102, "symmetry": "B2u (∥ b)", "relative_intensity": 0, "raman_active": false, "kinetic_energy": "O 100%"}, {"frequency_cm-1": 104, "symmetry": "Ag", "relative_intensity": null, "raman_active": true, "kinetic_energy": "O 92%", "motion": "turns SO₄ groups"}, {"frequency_cm-1": 115, "symmetry": "Ag", "relative_intensity": null, "raman_active": true, "kinetic_energy": "Zr 54%, O 28%, S 18%"}, {"frequency_cm-1": 122, "symmetry": "Au", "relative_intensity": null, "raman_active": false, "kinetic_energy": "O 78%, Zr 21%"}, {"frequency_cm-1": 127, "symmetry": "Au", "relative_intensity": null, "raman_active": false, "kinetic_energy": "O 84%", "motion": "turns SO₄ groups"}, {"frequency_cm-1": 145, "symmetry": "B1u (∥ c)", "relative_intensity": 0, "raman_active": false, "kinetic_energy": "O 91%", "motion": "turns SO₄ groups"}, {"frequency_cm-1": 150, "symmetry": "B3u (∥ a)", "relative_intensity": 0, "raman_active": false, "kinetic_energy": "O 92%", "motion": "turns SO₄ groups"}, {"frequency_cm-1": 152, "symmetry": "B2u (∥ b)", "relative_intensity": 0, "raman_active": false, "kinetic_energy": "O 93%"}, {"frequency_cm-1": 159, "symmetry": "B2g", "relative_intensity": null, "raman_active": true, "kinetic_energy": "O 47%, Zr 29%, S 24%", "motion": "shifts SO₄ groups"}, {"frequency_cm-1": 160, "symmetry": "B3g", "relative_intensity": null, "raman_active": true, "kinetic_energy": "O 84%"}, {"frequency_cm-1": 168, "symmetry": "B2u (∥ b)", "relative_intensity": 28, "raman_active": false, "kinetic_energy": "O 51%, Zr 44%"}, {"frequency_cm-1": 173, "symmetry": "Au", "relative_intensity": null, "raman_active": false, "kinetic_energy": "O 77%, Zr 22%"}, {"frequency_cm-1": 176, "symmetry": "Ag", "relative_intensity": null, "raman_active": true, "kinetic_energy": "O 73%, S 18%", "motion": "shifts SO₄ groups"}, {"frequency_cm-1": 177, "symmetry": "B1u (∥ c)", "relative_intensity": 5, "raman_active": false, "kinetic_energy": "O 45%, Zr 45%"}, {"frequency_cm-1": 178, "symmetry": "B1g", "relative_intensity": null, "raman_active": true, "kinetic_energy": "O 82%, S 17%", "motion": "shifts SO₄ groups"}, {"frequency_cm-1": 197, "symmetry": "B1u (∥ c)", "relative_intensity": 0, "raman_active": false, "kinetic_energy": "O 76%, Zr 16%"}, {"frequency_cm-1": 204, "symmetry": "B3u (∥ a)", "relative_intensity": 0, "raman_active": false, "kinetic_energy": "O 53%, Zr 37%"}, {"frequency_cm-1": 209, "symmetry": "Au", "relative_intensity": null, "raman_active": false, "kinetic_energy": "O 92%"}, {"frequency_cm-1": 211, "symmetry": "B2u (∥ b)", "relative_intensity": 0, "raman_active": false, "kinetic_energy": "O 100%"}, {"frequency_cm-1": 224, "symmetry": "B1u (∥ c)", "relative_intensity": 14, "raman_active": false, "kinetic_energy": "O 58%, Zr 31%", "motion": "shifts SO₄ groups"}, {"frequency_cm-1": 231, "symmetry": "B2g", "relative_intensity": null, "raman_active": true, "kinetic_energy": "O 59%, Zr 22%, S 19%", "motion": "shifts SO₄ groups"}, {"frequency_cm-1": 238, "symmetry": "B3u (∥ a)", "relative_intensity": 0, "raman_active": false, "kinetic_energy": "O 83%"}, {"frequency_cm-1": 251, "symmetry": "B3u (∥ a)", "relative_intensity": 35, "raman_active": false, "kinetic_energy": "O 50%, Zr 46%"}, {"frequency_cm-1": 258, "symmetry": "Ag", "relative_intensity": null, "raman_active": true, "kinetic_energy": "O 54%, Zr 35%", "motion": "shifts SO₄ groups"}, {"frequency_cm-1": 279, "symmetry": "B2g", "relative_intensity": null, "raman_active": true, "kinetic_energy": "Zr 53%, O 36%"}, {"frequency_cm-1": 288, "symmetry": "B1u (∥ c)", "relative_intensity": 10, "raman_active": false, "kinetic_energy": "O 67%, Zr 28%"}, {"frequency_cm-1": 308, "symmetry": "B1g", "relative_intensity": null, "raman_active": true, "kinetic_energy": "Zr 97%"}, {"frequency_cm-1": 309, "symmetry": "B3g", "relative_intensity": null, "raman_active": true, "kinetic_energy": "Zr 97%"}, {"frequency_cm-1": 323, "symmetry": "B3u (∥ a)", "relative_intensity": 0, "raman_active": false, "kinetic_energy": "O 94%"}, {"frequency_cm-1": 327, "symmetry": "Ag", "relative_intensity": null, "raman_active": true, "kinetic_energy": "Zr 97%"}, {"frequency_cm-1": 336, "symmetry": "B1u (∥ c)", "relative_intensity": 0, "raman_active": false, "kinetic_energy": "O 80%, Zr 18%"}, {"frequency_cm-1": 338, "symmetry": "B2g", "relative_intensity": null, "raman_active": true, "kinetic_energy": "Zr 84%"}, {"frequency_cm-1": 411, "symmetry": "B2u (∥ b)", "relative_intensity": 0, "raman_active": false, "kinetic_energy": "O 100%", "motion": "bends SO₄ groups"}, {"frequency_cm-1": 417, "symmetry": "Au", "relative_intensity": null, "raman_active": false, "kinetic_energy": "O 100%", "motion": "bends SO₄ groups"}, {"frequency_cm-1": 424, "symmetry": "B1u (∥ c)", "relative_intensity": 0, "raman_active": false, "kinetic_energy": "O 99%", "motion": "bends SO₄ groups"}, {"frequency_cm-1": 425, "symmetry": "B3u (∥ a)", "relative_intensity": 0, "raman_active": false, "kinetic_energy": "O 99%", "motion": "bends SO₄ groups"}, {"frequency_cm-1": 428, "symmetry": "Ag", "relative_intensity": null, "raman_active": true, "kinetic_energy": "O 99%", "motion": "bends SO₄ groups"}, {"frequency_cm-1": 432, "symmetry": "B3g", "relative_intensity": null, "raman_active": true, "kinetic_energy": "O 100%", "motion": "bends SO₄ groups"}, {"frequency_cm-1": 434, "symmetry": "B2g", "relative_intensity": null, "raman_active": true, "kinetic_energy": "O 97%", "motion": "bends SO₄ groups"}, {"frequency_cm-1": 437, "symmetry": "B1g", "relative_intensity": null, "raman_active": true, "kinetic_energy": "O 100%", "motion": "bends SO₄ groups"}, {"frequency_cm-1": 593, "symmetry": "Au", "relative_intensity": null, "raman_active": false, "kinetic_energy": "O 93%", "motion": "stretches Zr–O"}, {"frequency_cm-1": 597, "symmetry": "B2u (∥ b)", "relative_intensity": 100, "raman_active": false, "kinetic_energy": "O 96%", "motion": "stretches Zr–O"}, {"frequency_cm-1": 607, "symmetry": "Ag", "relative_intensity": null, "raman_active": true, "kinetic_energy": "O 67%, S 32%", "motion": "bends SO₄ groups"}, {"frequency_cm-1": 609, "symmetry": "B2u (∥ b)", "relative_intensity": 1, "raman_active": false, "kinetic_energy": "O 70%, S 30%", "motion": "bends SO₄ groups"}, {"frequency_cm-1": 612, "symmetry": "B3u (∥ a)", "relative_intensity": 0, "raman_active": false, "kinetic_energy": "O 66%, S 33%", "motion": "bends SO₄ groups"}, {"frequency_cm-1": 612, "symmetry": "B3g", "relative_intensity": null, "raman_active": true, "kinetic_energy": "O 71%, S 28%", "motion": "bends SO₄ groups"}, {"frequency_cm-1": 614, "symmetry": "Au", "relative_intensity": null, "raman_active": false, "kinetic_energy": "O 73%, S 27%", "motion": "bends SO₄ groups"}, {"frequency_cm-1": 614, "symmetry": "B2g", "relative_intensity": null, "raman_active": true, "kinetic_energy": "O 68%, S 30%", "motion": "bends SO₄ groups"}, {"frequency_cm-1": 615, "symmetry": "B1g", "relative_intensity": null, "raman_active": true, "kinetic_energy": "O 72%, S 27%", "motion": "bends SO₄ groups"}, {"frequency_cm-1": 618, "symmetry": "B1u (∥ c)", "relative_intensity": 0, "raman_active": false, "kinetic_energy": "O 67%, S 30%", "motion": "bends SO₄ groups"}, {"frequency_cm-1": 626, "symmetry": "B1u (∥ c)", "relative_intensity": 0, "raman_active": false, "kinetic_energy": "O 64%, S 35%", "motion": "bends SO₄ groups"}, {"frequency_cm-1": 634, "symmetry": "B3u (∥ a)", "relative_intensity": 0, "raman_active": false, "kinetic_energy": "O 66%, S 31%", "motion": "bends SO₄ groups"}, {"frequency_cm-1": 634, "symmetry": "B2g", "relative_intensity": null, "raman_active": true, "kinetic_energy": "O 68%, S 32%", "motion": "bends SO₄ groups"}, {"frequency_cm-1": 634, "symmetry": "Ag", "relative_intensity": null, "raman_active": true, "kinetic_energy": "O 66%, S 31%", "motion": "bends SO₄ groups"}, {"frequency_cm-1": 856, "symmetry": "B3u (∥ a)", "relative_intensity": 22, "raman_active": false, "kinetic_energy": "O 90%", "motion": "stretches Zr–O"}, {"frequency_cm-1": 866, "symmetry": "B1u (∥ c)", "relative_intensity": 64, "raman_active": false, "kinetic_energy": "O 88%", "motion": "stretches Zr–O"}, {"frequency_cm-1": 1082, "symmetry": "B3u (∥ a)", "relative_intensity": 98, "raman_active": false, "kinetic_energy": "O 60%, S 39%", "motion": "stretches S–O antisymmetrically"}, {"frequency_cm-1": 1084, "symmetry": "Ag", "relative_intensity": null, "raman_active": true, "kinetic_energy": "O 60%, S 40%", "motion": "stretches S–O antisymmetrically"}, {"frequency_cm-1": 1091, "symmetry": "B1u (∥ c)", "relative_intensity": 28, "raman_active": false, "kinetic_energy": "O 74%, S 26%", "motion": "stretches S–O"}, {"frequency_cm-1": 1091, "symmetry": "B2g", "relative_intensity": null, "raman_active": true, "kinetic_energy": "O 92%", "motion": "stretches S–O"}, {"frequency_cm-1": 1093, "symmetry": "B3u (∥ a)", "relative_intensity": 4, "raman_active": false, "kinetic_energy": "O 98%", "motion": "stretches S–O symmetrically"}, {"frequency_cm-1": 1102, "symmetry": "B1u (∥ c)", "relative_intensity": 7, "raman_active": false, "kinetic_energy": "O 84%, S 15%", "motion": "stretches S–O"}, {"frequency_cm-1": 1105, "symmetry": "Ag", "relative_intensity": null, "raman_active": true, "kinetic_energy": "O 94%", "motion": "stretches S–O"}, {"frequency_cm-1": 1108, "symmetry": "Ag", "relative_intensity": null, "raman_active": true, "kinetic_energy": "O 64%, S 36%", "motion": "stretches S–O antisymmetrically"}, {"frequency_cm-1": 1111, "symmetry": "B2g", "relative_intensity": null, "raman_active": true, "kinetic_energy": "O 66%, S 34%", "motion": "stretches S–O antisymmetrically"}, {"frequency_cm-1": 1151, "symmetry": "B2u (∥ b)", "relative_intensity": 74, "raman_active": false, "kinetic_energy": "O 57%, S 43%", "motion": "stretches S–O antisymmetrically"}, {"frequency_cm-1": 1155, "symmetry": "Au", "relative_intensity": null, "raman_active": false, "kinetic_energy": "O 57%, S 43%", "motion": "stretches S–O antisymmetrically"}, {"frequency_cm-1": 1156, "symmetry": "B3g", "relative_intensity": null, "raman_active": true, "kinetic_energy": "O 57%, S 43%", "motion": "stretches S–O antisymmetrically"}, {"frequency_cm-1": 1161, "symmetry": "B1g", "relative_intensity": null, "raman_active": true, "kinetic_energy": "O 56%, S 43%", "motion": "stretches S–O antisymmetrically"}, {"frequency_cm-1": 1193, "symmetry": "B1u (∥ c)", "relative_intensity": 38, "raman_active": false, "kinetic_energy": "O 66%, S 33%", "motion": "stretches S–O antisymmetrically"}, {"frequency_cm-1": 1222, "symmetry": "B3u (∥ a)", "relative_intensity": 5, "raman_active": false, "kinetic_energy": "O 64%, S 35%", "motion": "stretches S–O antisymmetrically"}, {"frequency_cm-1": 1261, "symmetry": "B2g", "relative_intensity": null, "raman_active": true, "kinetic_energy": "O 61%, S 39%", "motion": "stretches S–O antisymmetrically"}]}}, "ground_state": {"method": "r²SCAN", "program": "dft", "energy_above_hull_meV_per_atom": 4, "magnetic_order": "none"}, "notes_on_the_results": {"notes": ["The second strongest line, at 1082 cm⁻¹, is 98% as strong as the strongest, so a small error could make them change places. No line or strength counts as a value, since the structure is unstable.", "The Born charges, as means over directions and each element's atoms, are 5.83 for Zr, 4.58 for S and −2.08 for O. A line's dipole needn't follow from the mean Born charges, since their principal values run from −5.98 to −0.94 for O.", "An imaginary frequency means that in r²SCAN the crystal would distort along that vibration. Moving the atoms along the vibration at 55i cm⁻¹ would lower the space group to P2_12_12_1."]}, "run_times": {"this_property": ["r²SCAN DFPT Γ-point phonons, permittivity and Born charges with their ground state (28 atoms, 24 k-points, further k-points of its own for the field's response): 91 s on 16 vCPUs (AMD EPYC)."]}}